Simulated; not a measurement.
{"property": "segregation of a dopant, solute or vacancy to a planar fault", "host": "Ge", "host_structure": "hexagonal-diamond", "fault": "I3 (T2) stacking fault on (0 0 0 1)", "guest": "Al on a site of Ge, at a charge of −1", "series": ["Guests on sites of Ge at the I3 (T2) stacking fault on (0 0 0 1) in hexagonal-diamond Ge"], "definition": "A segregation energy is that of the cell with the guest at a site, less that with it at the reference, 11.9 Å from the fault's middle. A negative one means that the fault binds the guest. The cell has a uniform background of opposite charge, and no free carriers. The record is for this charge alone, which needn't be the stable one.", "method": "r²SCAN in VASP 6.6.1, with plane waves and PAW, in a fixed periodic cell of 192 sites, in which the faults lie 26 Å apart and the guest 13.9 Å from its images. The learned potential PET-MAD, which knows no charge, relaxed 24 starts, with the guest or its neighbours pushed off each site. r²SCAN relaxed every atom, from each ideal site, shaken and without symmetry. It took the PAW files Ge and Al, and our own optimiser moved the atoms. Any Bader charges are critic2's, on VASP's grid, and any moments are within the PAW spheres. The plane waves had a cutoff of 350 eV, with Gaussian smearing of 0.01 eV, and energies are taken to zero width. The k-mesh was 2×2×1, shifted off Γ. Each final structure was run with and without spin, unless it had closed shells and a gap of over 0.4 eV, and the lower state kept. HSE06 and PBEsol repeated the main sites as single points on r²SCAN's structures, at 350 and 350 eV. The structures were scaled by 1.004 for PBEsol, which brings the pure host to that functional's own volume. HSE06 began from r²SCAN's spin, at the one k-point (¼, ¼, ¼) and with a coarser grid for the orbitals, and its energies add r²SCAN's change from those to its own mesh and grid. There is no spin–orbit coupling, and no vibration or temperature. Neighbours are listed out to 2.99 Å, or to 1.22 times the nearest one's distance if that is more. The clean fault's and the perfect crystal's values are from smaller cells, with their own meshes and cutoffs. VASP's warning BRMIX is harmless where it comes from starting a charged cell with neutral atoms' densities.", "known_errors": "No segregation energy has been checked against a measurement. Wider or longer cells moved ten guests' energies by 0.003 eV (3%) on average, and at most by 0.019. A search with about three times the starts, and harder shakes, changed one of 32 cases drawn at random by over 0.01 eV: an interstitial H, by 0.08. None of those guests had a lone pair. Any checks and tests that are quoted were made in another program, our DFT code, on like cells. On 33 cases in semiconductors, the two programs' segregation energies differed on average by 0.005 eV (2%) in r²SCAN and 0.004 (2%) in HSE06, and at most by 0.04 of 1.5 eV.", "segregation_energy_on_the_site_nearest_the_fault's_middle_eV": {"r2SCAN": 0.004, "HSE06": 0.006, "PBEsol": 0.004}, "agreement": "Every method is within 0.01 of zero.", "lowest_site_near_the_fault": {"height_ang": -5.35, "segregation_energy_eV": {"r2SCAN": 0.0, "HSE06": 0.002, "PBEsol": 0.0}}, "sites": [{"height_ang": -1.24, "segregation_energy_eV": {"r2SCAN": 0.004, "HSE06": 0.006, "PBEsol": 0.004}, "r2SCAN": {"without_the_guest": {"stacking": "hexagonal", "neighbours_ang": "3 Ge at 2.453, 1 Ge at 2.477"}, "neighbours_ang": "3 Ge at 2.446, 1 Ge at 2.468", "move_off_the_site_ang": 0.01, "bader_charge_e": 1.8, "gap_on_a_mesh_that_misses_the_band_edges_eV": 0.69}}, {"height_ang": -2.07, "segregation_energy_eV": {"r2SCAN": 0.003, "HSE06": 0.004, "PBEsol": 0.0}, "r2SCAN": {"without_the_guest": {"stacking": "cubic", "neighbours_ang": "4 Ge at 2.453"}, "neighbours_ang": "4 Ge at 2.447", "move_off_the_site_ang": 0.01, "bader_charge_e": 1.8, "gap_on_a_mesh_that_misses_the_band_edges_eV": 0.7}}, {"height_ang": -4.52, "segregation_energy_eV": {"r2SCAN": 0.003}, "r2SCAN": {"without_the_guest": {"stacking": "cubic", "neighbours_ang": "4 Ge at 2.453"}, "neighbours_ang": "4 Ge at 2.446", "move_off_the_site_ang": 0.01, "bader_charge_e": 1.9, "gap_on_a_mesh_that_misses_the_band_edges_eV": 0.67}}, {"height_ang": -5.35, "segregation_energy_eV": {"r2SCAN": 0.0, "HSE06": 0.002, "PBEsol": 0.0}, "r2SCAN": {"without_the_guest": {"stacking": "hexagonal", "neighbours_ang": "3 Ge at 2.453, 1 Ge at 2.474"}, "neighbours_ang": "3 Ge at 2.445, 1 Ge at 2.466", "move_off_the_site_ang": 0.01, "bader_charge_e": 1.8, "gap_on_a_mesh_that_misses_the_band_edges_eV": 0.66}}, {"height_ang": -11.12, "segregation_energy_eV": {"r2SCAN": -0.002}, "r2SCAN": {"without_the_guest": {"stacking": "hexagonal", "neighbours_ang": "3 Ge at 2.454, 1 Ge at 2.472"}, "neighbours_ang": "3 Ge at 2.448, 1 Ge at 2.465", "move_off_the_site_ang": 0.0, "bader_charge_e": 1.8, "gap_on_a_mesh_that_misses_the_band_edges_eV": 0.62}}, {"height_ang": 11.95, "role": "the reference", "stands_at_eV": 0.0, "r2SCAN": {"without_the_guest": {"stacking": "hexagonal", "neighbours_ang": "3 Ge at 2.454, 1 Ge at 2.472"}, "neighbours_ang": "3 Ge at 2.449, 1 Ge at 2.464", "move_off_the_site_ang": 0.0, "bader_charge_e": 1.8, "gap_on_a_mesh_that_misses_the_band_edges_eV": 0.62}}], "clean_fault_r2SCAN": {"energy_mJ_per_m2": -93.2, "expansion_along_the_normal_ang": -0.052, "volume_for_each_site_ang3": 22.84}, "perfect_crystal_r2SCAN": {"space_group": "P6_3/mmc (194)", "unstrained_cell_to_which_the_indices_refer": {"a_ang": 4.0, "b_ang": 4.0, "c_ang": 6.608, "alpha": 90.0, "beta": 90.0, "gamma": 120.0}, "bulk_modulus_at_fixed_shape_and_sites_GPa": 74, "unstrained_gap_on_its_own_denser_mesh_eV": 0.1}, "structures_r2SCAN": {"about": "The atoms are those nearest the guest, in Å from it, with z along the fault's normal.", "cell_ang": [[11.999, -6.927, 0.0], [0.0, 13.855, 0.0], [0.0, 0.0, 26.379]], "at_a_height_of_-1.24_ang": ["Al 0.000 0.000 0.000", "Ge -1.991 -1.150 -0.833", "Ge 0.002 2.300 -0.832", "Ge 1.993 -1.148 -0.832", "Ge 0.001 0.001 2.468", "Ge -2.019 -3.454 -0.023", "Ge 2.020 -3.453 -0.024", "Ge -4.001 -0.021 -0.024", "Ge -1.981 3.476 -0.024", "Ge 1.983 3.476 -0.024", "Ge 4.002 -0.021 -0.024", "Ge -2.017 -1.165 -3.275", "Ge 0.001 2.328 -3.275", "Ge 2.017 -1.164 -3.275", "Ge -1.984 -1.146 3.312", "Ge 0.001 2.293 3.312", "Ge 1.987 -1.146 3.312"], "at_the_reference": ["Al 0.000 0.000 0.000", "Ge 1.994 1.152 -0.829", "Ge -0.001 -2.304 -0.829", "Ge -1.996 1.151 -0.830", "Ge 0.000 0.000 2.464", "Ge 2.021 3.454 -0.014", "Ge 4.002 0.023 -0.014", "Ge -1.982 -3.477 -0.014", "Ge 1.981 -3.477 -0.014", "Ge -4.002 0.022 -0.014", "Ge -2.021 3.454 -0.014", "Ge 2.012 1.162 -3.291", "Ge -0.001 -2.326 -3.291", "Ge -2.014 1.161 -3.291", "Ge 1.984 1.145 3.319", "Ge -1.985 1.144 3.318", "Ge -0.001 -2.292 3.319", "Ge 0.000 0.000 -4.109"]}, "run_times": ["r²SCAN relaxation of the perfect crystal, in VASP (4 atoms): 275 s on 16 vCPUs (AMD EPYC).", "r²SCAN relaxation of a fault, with single points of it and of the perfect crystal, in VASP (16 atoms): 257 s on 32 vCPUs (AMD EPYC).", "a search of a guest's sites and forms on the learned potential PET-MAD (192 atoms): 122 s on 16 vCPUs (AMD EPYC).", "r²SCAN runs of the wide cell without a guest, in VASP, 2 runs (192 atoms): 733 to 2,757 s each on 32 vCPUs (AMD EPYC).", "r²SCAN relaxation and single point of a guest at one site, in VASP, 6 runs (192 atoms): 1,107 to 1,968 s each on 32 vCPUs (AMD EPYC, Intel Xeon).", "HSE06 single points on r²SCAN's structures, in VASP, 4 runs (192 atoms): 2,424 to 3,183 s each on 32 vCPUs (AMD EPYC).", "PBEsol search for the perfect crystal's volume, in VASP (4 atoms): 21 s on 16 vCPUs (AMD EPYC).", "PBEsol single points on r²SCAN's structures, in VASP, 4 runs (192 atoms): 830 to 1,183 s each on 32 vCPUs (AMD EPYC, Intel Xeon)."]}